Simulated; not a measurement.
{"series": "Adsorption of single atoms on amorphous Si₂N₂O with 1.7 NH₂, 3.4 OH and 3.4 NH per nm²", "what_changes": "the element", "about": "These values are gathered from the members' own records, and the series may have further members that aren't given here. A pair of members is compared in the methods that have both. The methods disagree on it if two put it in opposite orders, each by more than any stated margin, and it's otherwise too close to tell if one is within that margin. Signs are counted likewise. A percentage is null where the mean size is within the margin. Agreement between methods doesn't show that they're right.", "quantities": [{"quantity": "adsorption energy, in eV", "methods_and_checks": ["Plane-wave PAW DFT, with one adsorbate in a periodic slab's cell. A learned potential proposed the poses, r²SCAN+rVV10 relaxed the best, and the other functionals took its lowest structure, which they relaxed again on metals and left as it was elsewhere, so another form may be lower in them. Each value is for the lowest structure found in which the adsorbate stays whole, counted from the clean slab and the free adsorbate, and is negative for binding. A member that reacted in every start, or in effect in its lowest structure, is missing. Reactions weren't searched for and no barrier was calculated, so a member with no remark on a lower product may be only metastable too. Members can also differ in their cell, as each one's coverage shows, and unlike surfaces in their slab's thickness and in how fully they're ended."], "members": [{"member": "H", "note": "0.8 per nm²; no bond to the surface, reaching below the outermost atoms; counted from a metastable form of the clean slab; its class is unchecked against measurements", "r²SCAN+rVV10": -0.17, "rev-vdW-DF2": -0.19, "RPBE-D3": -0.11, "HSE06-D3": -0.05, "ωB97M-V": 0.01}, {"member": "N", "note": "0.8 per nm²; N bonded to the surface's Si at 1.76 Å, with 1 Si–N bond of the slab opened, reaching below the outermost atoms; counted from a metastable form of the clean slab; its class is unchecked against measurements", "r²SCAN+rVV10": -2.73, "rev-vdW-DF2": -3.01, "RPBE-D3": -2.72, "HSE06-D3": -2.8, "ωB97M-V": -2.67}, {"member": "O", "note": "0.8 per nm²; O bonded to the surface's Si at 1.67 Å, with 1 Si–N bond of the slab opened, reaching below the outermost atoms; counted from a metastable form of the clean slab; its class is unchecked against measurements", "r²SCAN+rVV10": -3.46, "rev-vdW-DF2": -3.69, "RPBE-D3": -3.2, "HSE06-D3": -3.29, "ωB97M-V": -3.41}, {"member": "F", "note": "0.8 per nm²; F bonded to the surface's Si at 1.60 Å, with 1 Si–N bond of the slab opened, reaching below the outermost atoms; counted from a metastable form of the clean slab; its class is unchecked against measurements", "r²SCAN+rVV10": -3.57, "rev-vdW-DF2": -3.56, "RPBE-D3": -3.27, "HSE06-D3": -3.19, "ωB97M-V": -3.26}, {"member": "Cl", "note": "0.8 per nm²; Cl partly bonded to the surface's N at 2.53 Å, hydrogen-bonded; counted from a metastable form of the clean slab; its class is unchecked against measurements", "r²SCAN+rVV10": -1.32, "rev-vdW-DF2": -1.38, "RPBE-D3": -1.29, "HSE06-D3": -1.13, "ωB97M-V": -0.92}], "agreement": {"margin": 0.05, "all methods": {"on_each_member's_sign": {"agree": 4, "disagree": 0, "too_close_to_tell": 1}, "on_each_pair's_order": {"agree": 9, "disagree": 1}}, "rev-vdW-DF2 against r²SCAN+rVV10": {"on_each_member's_sign": {"agree": 5, "disagree": 0}, "on_each_pair's_order": {"agree": 9, "disagree": 1}, "mean_difference": -0.116, "mean_absolute_difference_as_percent_of_the_mean_size": 5.3, "mean_absolute_difference_in_changes_between_members_as_percent_of_their_mean_size": 8.8}, "RPBE-D3 against r²SCAN+rVV10": {"on_each_member's_sign": {"agree": 5, "disagree": 0}, "on_each_pair's_order": {"agree": 10, "disagree": 0}, "mean_difference": 0.132, "mean_absolute_difference_as_percent_of_the_mean_size": 5.9, "mean_absolute_difference_in_changes_between_members_as_percent_of_their_mean_size": 9.1}, "HSE06-D3 against r²SCAN+rVV10": {"on_each_member's_sign": {"agree": 4, "disagree": 0, "too_close_to_tell": 1}, "on_each_pair's_order": {"agree": 9, "disagree": 1}, "mean_difference": 0.158, "mean_absolute_difference_as_percent_of_the_mean_size": 8.3, "mean_absolute_difference_in_changes_between_members_as_percent_of_their_mean_size": 10.9}, "ωB97M-V against r²SCAN+rVV10": {"on_each_member's_sign": {"agree": 4, "disagree": 0, "too_close_to_tell": 1}, "on_each_pair's_order": {"agree": 9, "disagree": 1}, "mean_difference": 0.2, "mean_absolute_difference_as_percent_of_the_mean_size": 8.9, "mean_absolute_difference_in_changes_between_members_as_percent_of_their_mean_size": 10.6}}}]}